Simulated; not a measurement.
{"property": "nucleation of a metal on a surface: a small cluster, flat against heaped", "metal": "Pd", "atoms": 4, "substrate": "Mo(110)", "series": ["Pd clusters on Mo(110), by the number of atoms", "Clusters of 4 atoms on Mo(110), by the metal", "Clusters of 4 Pd atoms, by the substrate"], "slab": "The slab was cut from the bulk crystal, and its lowest 48 atoms are held. Its cell has 96 atoms.", "method": "Plane-wave PAW DFT, with a dipole correction, a 3×3 k-mesh and 0.15 eV of Gaussian smearing, from which the energies are extrapolated to none. r²SCAN+rVV10 (cutoff 450 eV) chose the structures. RPBE (420 eV) and PBEsol (420 eV) relaxed those again wherever they give a value, with no wider search. Each of these has its own lattice constant. In the DFT code each final energy had a search for lower electronic states with collinear spins, which doesn't try every magnetic order. There is no spin–orbit, zero-point or thermal term, and no vibrations were calculated. The free atom is in each method's lowest state, which needn't be the real atom's.", "search": "The learned potentials PET-MAD-S v1.6.0 and PET-OMat-S v1.0.0 (with D3) relaxed 216 random, grown and altered starts, and any that split or came within 4.3 Å of its periodic image was dropped. r²SCAN+rVV10 at 450 eV on a 2×2 k-mesh shifted off Γ began to relax 9 of their low structures, and went on with 5, of which 3 had the full settings. A potential also chose some of the relaxations' steps, but every structure here ends on DFT's own forces (at most 0.06 eV/Å, or 0.08 in the other relaxed methods).", "definitions": "A cluster is heaped if an atom sits on top of others, or stands over 1.2 Å above one and clearly further from the slab, so an upright one counts. Any other is called flat, and can be tilted, puckered or even three-dimensional. Either may be a saddle. One under which a bond of the slab has parted counts apart, as reacted. Reactions, alloying and defects weren't searched for. But for their difference, the energies are of the lower of flat and heaped, and a positive binding is a gain.", "known_errors": "This method missed our own marks against measurements. In r²SCAN+rVV10, dimers' binding on metals had a median error of 47% (0.09 eV; always guessing the measured median gives 34%), too strong in 6 of 14, with the right sign in 10 of 11 changes over 0.1 eV. Lone atoms' binding, nearly all on metals, had a median error of 26% (0.53 eV; always guessing the measured median gives 15%), too strong in 21 of 26, with the right sign in 48 of 62 changes over 0.1 eV. Whether the flat cluster of six is the lower gave the observed wetting in 50 of 59 pairs, and wrongly said 'wets' in 9 and 'does not wet' in 0, while guessing that metals alone are wetted gets 50. No nitride, silica or passivated face was among these. A search of twice the effort from another seed, on 25 random pairs of this sort, ended over 0.1 eV lower for 8 of 129 structures and as much higher for 1 (by at most 1.2 eV, or 11% of that one's binding against free atoms). It found 6 forms that the first hadn't, and missed 3. With a denser mesh (and a metal one layer thicker) or a wider sheet, the binding per atom of 12 clusters of four against free atoms moved by at most 0.09 eV (2%). Heaped less flat moved by at most 0.11 eV (10% of its mean size), but for one case whose new search missed the lowest heap, by 2.0 eV.", "doubts": ["Bulk Pd is magnetic in r²SCAN+rVV10 and RPBE, which the real metal isn't."], "energies_eV": {"heaped less flat, for the whole cluster (positive if flat is lower)": {"r²SCAN+rVV10": 2.04, "RPBE": 1.81, "PBEsol": 1.99}, "binding per atom, against lone adatoms": {"r²SCAN+rVV10": 0.12, "RPBE": 0.05, "PBEsol": 0.14}, "binding of the last atom, against a lone adatom": {"r²SCAN+rVV10": 0.19, "RPBE": 0.09, "PBEsol": 0.22}, "energy per atom over the bulk metal": {"r²SCAN+rVV10": -0.49, "RPBE": -0.72, "PBEsol": -0.51}, "binding per atom, against free atoms": {"r²SCAN+rVV10": 4.93, "RPBE": 3.82, "PBEsol": 4.96}, "binding against two clusters, of 2 and 2 atoms": {"r²SCAN+rVV10": 0.27, "RPBE": 0.14, "PBEsol": 0.29}}, "agreement_on_the_sign": {"heaped less flat, for the whole cluster (positive if flat is lower)": "all 3 methods agree", "binding per atom, against lone adatoms": "all 3 methods agree"}, "structures_in_r²SCAN+rVV10": {"surface_cell_ang": [[10.89, -7.7], [7.26, 10.27]], "flat": {"shape": "a line", "raised_atoms": 0, "distances_between_neighbours_ang": [2.75, 2.78, 2.78], "each_atom's_nearest_in_the_slab_ang": ["Mo 2.54, Mo 2.58, Mo 2.89", "Mo 2.57, Mo 2.58, Mo 2.91, Mo 2.93", "Mo 2.57, Mo 2.58, Mo 2.91, Mo 2.93", "Mo 2.54, Mo 2.58, Mo 2.89"], "heights_over_the_clean_slab's_highest_atom_but_H_ang": [1.97, 2.0, 2.0, 1.97], "largest_move_of_a_slab_atom_but_H_ang": 0.14, "bader_charge_e": -2.07, "atoms'_Hirshfeld_moments_muB": [0.0, 0.0, 0.0, 0.0], "moment_of_the_cell_muB": 0.0, "work_function_eV": 4.46, "binding_within_the_cluster_lifted_off_and_frozen_eV": 3.36, "binding_of_that_frozen_cluster_to_the_slab_eV": 16.37, "distance_to_its_periodic_image_ang": 8.2, "atoms_from_its_middle_ang": ["Pd -1.34 3.93 -0.02", "Pd -0.46 1.29 0.01", "Pd 0.47 -1.29 0.01", "Pd 1.34 -3.93 -0.01"], "nearest_slab_atoms_ang": ["Mo 0.42 -5.23 -1.99", "Mo -0.42 5.23 -1.99", "Mo 1.40 0.12 -1.92", "Mo -1.40 -0.12 -1.92", "Mo 0.49 2.68 -1.94", "Mo -0.49 -2.68 -1.94", "Mo 2.30 -2.47 -1.92", "Mo -2.30 2.47 -1.92", "Mo -3.15 5.09 -1.94", "Mo 3.15 -5.10 -1.94"]}, "heaped": {"shape": "three-dimensional", "raised_atoms": 1, "distances_between_neighbours_ang": [2.6, 2.6, 2.6, 2.86, 2.86, 3.29], "each_atom's_nearest_in_the_slab_ang": ["Mo 2.55, Mo 2.56, Mo 2.79", "Mo 2.55, Mo 2.56, Mo 2.79", "Mo 2.54, Mo 2.54, Mo 2.86", "Mo 3.88"], "heights_over_the_clean_slab's_highest_atom_but_H_ang": [1.99, 1.99, 1.97, 3.91], "largest_move_of_a_slab_atom_but_H_ang": 0.13, "bader_charge_e": -1.56, "atoms'_Hirshfeld_moments_muB": [0.0, 0.0, 0.0, 0.0], "moment_of_the_cell_muB": 0.0, "work_function_eV": 4.57, "binding_within_the_cluster_lifted_off_and_frozen_eV": 6.85, "binding_of_that_frozen_cluster_to_the_slab_eV": 10.84, "distance_to_its_periodic_image_ang": 9.3, "atoms_from_its_middle_ang": ["Pd 1.55 0.92 -0.48", "Pd -0.35 -1.77 -0.48", "Pd -1.31 0.93 -0.49", "Pd 0.11 -0.07 1.45"], "nearest_slab_atoms_ang": ["Mo -0.39 2.34 -2.40", "Mo -2.34 -0.41 -2.40", "Mo 0.43 -0.30 -2.41", "Mo 2.33 2.34 -2.46", "Mo -1.43 -2.98 -2.46", "Mo 3.16 -0.30 -2.41", "Mo 1.33 -2.88 -2.41", "Mo -3.14 2.22 -2.41"]}}, "lone_adatom": {"binding_against_the_free_atom_eV": {"r²SCAN+rVV10": 4.81, "RPBE": 3.76, "PBEsol": 4.82}, "in_r²SCAN+rVV10": {"each_atom's_nearest_in_the_slab_ang": ["Mo 2.55, Mo 2.55, Mo 2.91, Mo 2.92"], "heights_over_the_clean_slab's_highest_atom_but_H_ang": [1.95], "largest_move_of_a_slab_atom_but_H_ang": 0.08, "bader_charge_e": -0.55, "atoms'_Hirshfeld_moments_muB": [0.0], "moment_of_the_cell_muB": 0.0, "work_function_eV": 4.62}}, "free_atom's_unpaired_electrons": {"r²SCAN+rVV10": 0.0, "RPBE": 0.0, "PBEsol": 0.0}, "bulk_metal_cohesive_energy_eV": {"r²SCAN+rVV10": 4.44, "RPBE": 3.09, "PBEsol": 4.44}, "clean_slab_in_r²SCAN+rVV10": {"work_function_eV": 4.75}, "other_runs": "Those of the lone adatom, the clean slab and the other references are in this pair's record of two atoms, and each smaller cluster's in its own.", "run_times": ["search for a cluster's structures on the learned potential PET-MAD-S v1.6.0 (100 atoms): 372 s on 8 vCPUs (AMD EPYC).", "search for a cluster's structures on the learned potential PET-OMat-S v1.0.0 (100 atoms): 286 s on 8 vCPUs (AMD EPYC).", "r²SCAN+rVV10 points of a first look at a cluster (first steps chosen on PET-MAD-S v1.6.0, corrected to them), in the DFT code, 4 runs (100 atoms): 158 to 244 s each on 8 vCPUs (AMD EPYC, Intel Xeon).", "r²SCAN+rVV10 points of a first look at a cluster (first steps chosen on PET-OMat-S v1.0.0, corrected to them), in the DFT code, 5 runs (100 atoms): 326 to 381 s each on 8 vCPUs (AMD EPYC 9755).", "r²SCAN+rVV10 points that relax a cluster (first steps chosen on PET-MAD-S v1.6.0, corrected to them), in the DFT code, 3 runs (100 atoms): 98 to 489 s each on 8 vCPUs (AMD EPYC, AMD EPYC 9755, Intel Xeon).", "r²SCAN+rVV10 points that relax a cluster (first steps chosen on PET-OMat-S v1.0.0, corrected to them), in the DFT code (100 atoms): 184 s on 8 vCPUs (AMD EPYC 9755).", "r²SCAN+rVV10 points that relax a cluster, with the search for lower states (first steps chosen on PET-MAD-S v1.6.0, corrected to them), in the DFT code, 2 runs (100 atoms): 889 to 1,068 s each on 32 vCPUs (AMD EPYC 9755, Intel Xeon).", "r²SCAN+rVV10 points that relax a cluster, with the search for lower states (first steps chosen on PET-OMat-S v1.0.0, corrected to them), in the DFT code (100 atoms): 1,189 s on 32 vCPUs (AMD EPYC 9755).", "RPBE points that relax a cluster, with the search for lower states (first steps chosen on PET-MAD-S v1.6.0, corrected to them), in the DFT code, 2 runs (100 atoms): 308 to 617 s each on 32 vCPUs (AMD EPYC 9755, Intel Xeon).", "PBEsol points that relax a cluster, with the search for lower states (first steps chosen on PET-MAD-S v1.6.0, corrected to them), in the DFT code, 2 runs (100 atoms): 426 to 694 s each on 32 vCPUs (AMD EPYC 9755).", "r²SCAN+rVV10 single points of a cluster lifted off its slab, with the search for lower states, in the DFT code, 2 runs (4 atoms): 125 to 250 s each on 8 vCPUs (AMD EPYC 9755)."]}